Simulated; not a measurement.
{"formula": "FrK2TaTe4", "space_group": "I-42m", "property": "effective masses", "method": {"name": "r²SCAN+rVV10 without spin–orbit coupling or phonons, as the bare bands' conductivity masses, averaged over each edge's carriers at 300 K", "program": "The DFT code and BoltzTraP2 26.3.1", "known_error": "In our tests against HSE06 with spin–orbit coupling, r²SCAN's mean masses were 8% off for the electrons of 12 semiconductors and 13% off for the holes of nine, which were mostly too light."}, "notes": ["A carrier's mass is the harmonic mean over directions.", "The distance to the next band is the least at one k-point, among the states within 0.1 eV of the edge.", "Spin–orbit coupling on its heavy atoms can change the masses markedly.", "Coordinates of k are in the reciprocal axes of the conventional cell.", "The remaining notes are on the crystal's structure and ground state.", "Nearly all the compounds of Fr from which the hull is built are copies of like elements' compounds, so a missing competing phase is likelier than usual.", "The gap in r²SCAN+rVV10 is typically 20 to 30% too narrow, by our tests."], "structure": {"cell": {"a": 8.48, "c": 9.287}, "sites": [["Fr", "2a", 0, 0, 0], ["K", "4c", 0, 0.5, 0], ["Ta", "2b", 0, 0, 0.5], ["Te", "8i", 0.1791, 0.1791, 0.3378]], "relaxed_in": "r²SCAN+rVV10", "starting_structure": "a guess, made by putting other elements into another crystal's structure, with its cell estimated from like compounds, by learned potentials and a fit to DFT's volumes"}, "values": {"electron_mass_mₑ": 0.86, "electron_masses_by_direction_mₑ": {"in the ab plane": 1.0, "along c": 0.64}, "electron_density_of_states_mass_mₑ": 0.89, "effective_density_of_conduction_states_at_300_K_per_cm3": 2.1e+19, "conduction_bottom_at": "zone-boundary point k = (0, 0, 1)", "distance_to_the_next_conduction_band_eV": 0.01, "hole_mass_mₑ": 0.88, "hole_masses_by_direction_mₑ": {"in the ab plane": 0.94, "along c": 0.78}, "hole_density_of_states_mass_mₑ": 0.81, "effective_density_of_valence_states_at_300_K_per_cm3": 1.8e+19, "valence_top_at": "zone-boundary point k = (0, 0, 1)", "distance_to_the_next_valence_band_eV": 0.15}, "ground_state": {"method": "r²SCAN+rVV10", "program": "dft", "energy_above_hull_meV_per_atom": 15, "magnetic_order": "none"}, "run_times": {"this_property": ["r²SCAN+rVV10 single point with band energies (8 atoms, 3×3×3 k-mesh, bands at 27 k-points): 36 s on 4 vCPUs (AMD EPYC).", "r²SCAN+rVV10 single point with band energies, 4 runs (8 atoms, 3×3×3 k-mesh): from 21 s (bands at 85 k-points) to 51 s (bands at 320 k-points) on 16 vCPUs (AMD EPYC), summing to 2.4 min.", "BoltzTraP2, band interpolation and Boltzmann transport (8 atoms, 5 bands, 178 irreducible k-points): 3 s on 4 vCPUs (AMD EPYC).", "Together these used 40 vCPU-minutes."]}}